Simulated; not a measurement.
{"formula": "LaIrF7", "space_group": "P2_1/c", "property": "orbital make-up of the electronic states", "method": {"name": "r²SCAN, with Löwdin's projections of the states", "program": "our DFT code", "known_error": "In our tests on 61 crystals, our DFT code and VASP agreed within 0.05 eV on a centre and 1 point on a share nine times in ten, but another choice of orbitals often changes a share by 10 to 60% of itself, and typically moves a centre by 0.1 eV, or by 0.3 for an early metal's d and 0.7 for a metal's p."}, "notes": ["Our DFT code projects the states on free atoms' orbitals, made orthogonal by Löwdin's method, and our own script averages over energy, so counts and shares are approximate.", "A shell's centre is the mean energy of the middle 80% of its filled states, over all its element's atoms, and its marks are the means around their 10% and 90% points. Its count includes its share of the bonds, so a formally empty shell has one too.", "What a shell has below the lowest energy that is counted, as in the 2s bands of N, O and F, is left out, so its count can be short.", "Energies are from the valence-band top, and states are counted down to −12 eV. A shell may have gaps between its marks, so its centre is a mean and needn't be a level. Weight in a distant band can pull a mark far out, and the centre too.", "The shares of the highest filled and the lowest empty state are means over any states that are degenerate with them. Those within 0.3 eV can differ, since a flatter band nearby can outweigh that state.", "The rest of the states lies in shells that aren't named, such as most elements' outer s, or in no orbital, as between the atoms. Most metals' empty p shells aren't projected on, so their neighbours' counts and shares take in part of that weight.", "The d shell of La is wide enough to take in part of the neighbours' states, so its weight in the filled states can be too high.", "The f shell of La is empty in the free atom, so its count is mixed in from other states, and its weight in the filled states depends much on the projection.", "These states are calculated without spin–orbit coupling, which would split Ir 5d.", "The remaining notes are on the crystal's structure and ground state.", "With spin–orbit coupling a gap in r²SCAN is usually too narrow, so it needn't be nearer the real one than the gap without.", "The magnetic orders were compared without spin–orbit coupling, which is strong on Ir, and can change which is lowest.", "r²SCAN can choose the wrong magnetic order, or give one to a crystal that really has none."], "caution": "The crystal's structure or ground state is in some doubt; see the notes after the results.", "structure": {"cell": {"a": 9.299, "b": 5.6, "c": 12.555, "beta": 118.55}, "sites": [["La", "4e", 0.1906, 0.2463, 0.2663], ["Ir", "4e", 0.2725, 0.7454, 0.0429], ["F", "4e", 0.0379, 0.7424, 0.9513], ["F", "4e", 0.0395, 0.6046, 0.7323], ["F", "4e", 0.2575, 0.5566, 0.1699], ["F", "4e", 0.2683, 0.0301, 0.1267], ["F", "4e", 0.2901, 0.5617, 0.4178], ["F", "4e", 0.2814, 0.0433, 0.4625], ["F", "4e", 0.4927, 0.2342, 0.3639]], "relaxed_in": "r²SCAN", "starting_structure": "a guess, made by putting other elements into another crystal's structure, and relaxing or resizing it with learned potentials"}, "values": {"filled_shells": {"La 5d": {"electrons_per_atom": 0.9, "centre_eV": -4.81, "lower_mark_eV": -7.0, "upper_mark_eV": -2.8}, "La 4f": {"electrons_per_atom": 0.2, "centre_eV": -4.0, "lower_mark_eV": -6.1, "upper_mark_eV": -2.1}, "Ir 5d": {"electrons_per_atom": 6.4, "centre_eV": -3.21, "lower_mark_eV": -7.2, "upper_mark_eV": -0.1}, "F 2p": {"electrons_per_atom": 5.5, "centre_eV": -4.36, "lower_mark_eV": -6.5, "upper_mark_eV": -2.8}}, "shares_within_0.3_eV_of_the_valence_band_top_percent": {"Ir 5d": 67, "F 2p": 31, "La 5d": 1, "the rest": 1}, "shares_within_0.3_eV_of_the_conduction_band_bottom_percent": {"Ir 5d": 71, "F 2p": 27, "La 5d": 1, "the rest": 1}, "shares_of_the_highest_filled_state_percent": {"Ir 5d": 66, "F 2p": 33, "the rest": 1}, "shares_of_the_lowest_empty_state_percent": {"Ir 5d": 71, "F 2p": 27, "La 5d": 1, "the rest": 1}}, "ground_state": {"method": "r²SCAN", "program": "our DFT code", "energy_above_hull_meV_per_atom": 0, "magnetic_order": "antiferromagnetic", "kind_of_order_is_decided_in_this_method": false}, "notes_on_the_results": {"notes": ["The remaining notes are on the crystal's structure and ground state.", "The magnetic order is undecided, since the lowest states are too close to rank with confidence.", "The gap depends on the order: in r²SCAN and on the same k-points, another state, with a net moment of 0.5 μB per formula unit, has a gap that is 0.11 eV narrower.", "The ground state's band edges weren't searched for again with spin–orbit coupling, so its gap with that may be too wide.", "Without a U, the gap in r²SCAN of a compound with moments on an open d shell can be several times too narrow."]}, "run_times": {"this_property": ["Our DFT code, r²SCAN single point with density of states (36 atoms, 72 k-points, 350-point k-mesh for the density of states, spin-polarised): 8.9 min on 16 vCPUs (AMD EPYC)."]}}